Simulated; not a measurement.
{"series": "Zn clusters on monolayer WS₂", "what_changes": "the number of atoms", "about": "These values are gathered from the members' own records, and the series may have further members that aren't given here. A pair of members is compared in the methods that have both. The methods disagree on it if two put it in opposite orders, each by more than any stated margin, and it's otherwise too close to tell if one is within that margin. Signs are counted likewise. A percentage is null where the mean size is within the margin. Agreement between methods doesn't show that they're right.", "quantities": [{"quantity": "binding of the last atom, against a lone adatom, in eV", "methods_and_checks": ["Slab DFT in our DFT code, on the lowest flat and heaped clusters that a search with learned potentials and DFT found. Each semilocal method relaxed those, and any hybrid's or VASP's values are single points. A positive binding is a gain. One that breaks or much stretches a bond of the slab counts as reacted, and is used only where no other was found, or where most clusters react. A cluster is heaped if an atom sits on top of others, or stands over 1.2 Å above one and clearly further from the slab, so an upright one counts. Any other is called flat, and can be tilted, puckered or even three-dimensional. Either may be a saddle. This method missed our own marks against measurements. In r²SCAN+rVV10, dimers' binding on metals had a median error of 47% (0.09 eV; always guessing the measured median gives 34%), too strong in 6 of 14, with the right sign in 10 of 11 changes over 0.1 eV. Lone atoms' binding, nearly all on metals, had a median error of 26% (0.53 eV; always guessing the measured median gives 15%), too strong in 21 of 26, with the right sign in 48 of 62 changes over 0.1 eV. Whether the flat cluster of six is the lower gave the observed wetting in 50 of 59 pairs, and wrongly said 'wets' in 9 and 'does not wet' in 0, while guessing that metals alone are wetted gets 50. No nitride, silica or passivated face was among these. The search can miss a form's lowest cluster, and the slab, its mesh or a sheet's cell can be too small. A search of twice the effort from another seed, on 25 random pairs whose surface mostly stays intact, ended over 0.1 eV lower for 8 of 129 structures and as much higher for 1 (by at most 1.2 eV, or 11% of that one's binding against free atoms). It found 6 forms that the first hadn't, and missed 3. With a denser mesh (and a metal one layer thicker) or a wider sheet, the binding per atom of 12 clusters of four against free atoms moved by at most 0.09 eV (2%). Heaped less flat moved by at most 0.11 eV (10% of its mean size), but for one case whose new search missed the lowest heap, by 2.0 eV."], "members": [{"member": "2 atoms", "note": "Its own record lists doubts.", "r²SCAN+rVV10": 0.2, "PBEsol": 0.25, "rev-vdW-DF2": 0.08, "HSE06+D3(BJ)": -0.09}, {"member": "3 atoms", "note": "Its heaped form is an upright chain, and not a compact mound. Its own record lists doubts.", "r²SCAN+rVV10": 0.57, "PBEsol": 0.61, "rev-vdW-DF2": 0.27}, {"member": "4 atoms", "note": "Its own record lists doubts.", "r²SCAN+rVV10": 0.53, "PBEsol": 0.54, "rev-vdW-DF2": 0.24}, {"member": "5 atoms", "note": "Its own record lists doubts.", "r²SCAN+rVV10": 0.39, "PBEsol": 0.42, "rev-vdW-DF2": 0.17}, {"member": "6 atoms", "note": "Its own record lists doubts.", "r²SCAN+rVV10": 0.8, "PBEsol": 0.78, "rev-vdW-DF2": 0.45}], "agreement": {"margin": 0.05, "all methods": {"on_each_member's_sign": {"agree": 4, "disagree": 1}, "on_each_pair's_order": {"agree": 9, "disagree": 0, "too_close_to_tell": 1}}, "PBEsol against r²SCAN+rVV10": {"on_each_member's_sign": {"agree": 5, "disagree": 0}, "on_each_pair's_order": {"agree": 9, "disagree": 0, "too_close_to_tell": 1}, "mean_difference": 0.022, "mean_absolute_difference_as_percent_of_the_mean_size": 6.0, "mean_absolute_difference_in_changes_between_members_as_percent_of_their_mean_size": 12.3}, "rev-vdW-DF2 against r²SCAN+rVV10": {"on_each_member's_sign": {"agree": 5, "disagree": 0}, "on_each_pair's_order": {"agree": 9, "disagree": 0, "too_close_to_tell": 1}, "mean_difference": -0.256, "mean_absolute_difference_as_percent_of_the_mean_size": 51.4, "mean_absolute_difference_in_changes_between_members_as_percent_of_their_mean_size": 39.1}}}, {"quantity": "energy per atom over the bulk metal, in eV", "methods_and_checks": ["Slab DFT in our DFT code, on the lowest flat and heaped clusters that a search with learned potentials and DFT found. Each semilocal method relaxed those, and any hybrid's or VASP's values are single points. A positive binding is a gain. One that breaks or much stretches a bond of the slab counts as reacted, and is used only where no other was found, or where most clusters react. A cluster is heaped if an atom sits on top of others, or stands over 1.2 Å above one and clearly further from the slab, so an upright one counts. Any other is called flat, and can be tilted, puckered or even three-dimensional. Either may be a saddle. This method missed our own marks against measurements. In r²SCAN+rVV10, dimers' binding on metals had a median error of 47% (0.09 eV; always guessing the measured median gives 34%), too strong in 6 of 14, with the right sign in 10 of 11 changes over 0.1 eV. Lone atoms' binding, nearly all on metals, had a median error of 26% (0.53 eV; always guessing the measured median gives 15%), too strong in 21 of 26, with the right sign in 48 of 62 changes over 0.1 eV. Whether the flat cluster of six is the lower gave the observed wetting in 50 of 59 pairs, and wrongly said 'wets' in 9 and 'does not wet' in 0, while guessing that metals alone are wetted gets 50. No nitride, silica or passivated face was among these. The search can miss a form's lowest cluster, and the slab, its mesh or a sheet's cell can be too small. A search of twice the effort from another seed, on 25 random pairs whose surface mostly stays intact, ended over 0.1 eV lower for 8 of 129 structures and as much higher for 1 (by at most 1.2 eV, or 11% of that one's binding against free atoms). It found 6 forms that the first hadn't, and missed 3. With a denser mesh (and a metal one layer thicker) or a wider sheet, the binding per atom of 12 clusters of four against free atoms moved by at most 0.09 eV (2%). Heaped less flat moved by at most 0.11 eV (10% of its mean size), but for one case whose new search missed the lowest heap, by 2.0 eV."], "members": [{"member": "2 atoms", "note": "Its own record lists doubts.", "r²SCAN+rVV10": 1.42, "PBEsol": 1.34, "rev-vdW-DF2": 0.92}, {"member": "3 atoms", "note": "Its heaped form is an upright chain, and not a compact mound. Its own record lists doubts.", "r²SCAN+rVV10": 1.26, "PBEsol": 1.18, "rev-vdW-DF2": 0.84}, {"member": "4 atoms", "note": "Its own record lists doubts.", "r²SCAN+rVV10": 1.19, "PBEsol": 1.12, "rev-vdW-DF2": 0.81}, {"member": "5 atoms", "note": "Its own record lists doubts.", "r²SCAN+rVV10": 1.18, "PBEsol": 1.1, "rev-vdW-DF2": 0.8}, {"member": "6 atoms", "note": "Its own record lists doubts.", "r²SCAN+rVV10": 1.1, "PBEsol": 1.03, "rev-vdW-DF2": 0.75}], "agreement": {"margin": 0.04, "all methods": {"on_each_member's_sign": {"agree": 5, "disagree": 0}, "on_each_pair's_order": {"agree": 7, "disagree": 0, "too_close_to_tell": 3}}, "PBEsol against r²SCAN+rVV10": {"on_each_member's_sign": {"agree": 5, "disagree": 0}, "on_each_pair's_order": {"agree": 9, "disagree": 0, "too_close_to_tell": 1}, "mean_difference": -0.076, "mean_absolute_difference_as_percent_of_the_mean_size": 6.2, "mean_absolute_difference_in_changes_between_members_as_percent_of_their_mean_size": 4.2}, "rev-vdW-DF2 against r²SCAN+rVV10": {"on_each_member's_sign": {"agree": 5, "disagree": 0}, "on_each_pair's_order": {"agree": 7, "disagree": 0, "too_close_to_tell": 3}, "mean_difference": -0.406, "mean_absolute_difference_as_percent_of_the_mean_size": 33.0, "mean_absolute_difference_in_changes_between_members_as_percent_of_their_mean_size": 47.2}}}, {"quantity": "heaped less flat, for the whole cluster (positive if flat is lower), in eV", "methods_and_checks": ["Slab DFT in our DFT code, on the lowest flat and heaped clusters that a search with learned potentials and DFT found. Each semilocal method relaxed those, and any hybrid's or VASP's values are single points. A positive binding is a gain. One that breaks or much stretches a bond of the slab counts as reacted, and is used only where no other was found, or where most clusters react. A cluster is heaped if an atom sits on top of others, or stands over 1.2 Å above one and clearly further from the slab, so an upright one counts. Any other is called flat, and can be tilted, puckered or even three-dimensional. Either may be a saddle. This method missed our own marks against measurements. In r²SCAN+rVV10, dimers' binding on metals had a median error of 47% (0.09 eV; always guessing the measured median gives 34%), too strong in 6 of 14, with the right sign in 10 of 11 changes over 0.1 eV. Lone atoms' binding, nearly all on metals, had a median error of 26% (0.53 eV; always guessing the measured median gives 15%), too strong in 21 of 26, with the right sign in 48 of 62 changes over 0.1 eV. Whether the flat cluster of six is the lower gave the observed wetting in 50 of 59 pairs, and wrongly said 'wets' in 9 and 'does not wet' in 0, while guessing that metals alone are wetted gets 50. No nitride, silica or passivated face was among these. The search can miss a form's lowest cluster, and the slab, its mesh or a sheet's cell can be too small. A search of twice the effort from another seed, on 25 random pairs whose surface mostly stays intact, ended over 0.1 eV lower for 8 of 129 structures and as much higher for 1 (by at most 1.2 eV, or 11% of that one's binding against free atoms). It found 6 forms that the first hadn't, and missed 3. With a denser mesh (and a metal one layer thicker) or a wider sheet, the binding per atom of 12 clusters of four against free atoms moved by at most 0.09 eV (2%). Heaped less flat moved by at most 0.11 eV (10% of its mean size), but for one case whose new search missed the lowest heap, by 2.0 eV."], "members": [{"member": "3 atoms", "note": "Its heaped form is an upright chain, and not a compact mound. Its own record lists doubts.", "r²SCAN+rVV10": 0.76, "PBEsol": 0.65, "rev-vdW-DF2": 0.28}, {"member": "4 atoms", "note": "Its own record lists doubts.", "r²SCAN+rVV10": -0.22, "PBEsol": -0.23, "rev-vdW-DF2": -0.1, "HSE06+D3(BJ)": 0.0}, {"member": "5 atoms", "note": "Its own record lists doubts.", "r²SCAN+rVV10": 0.03, "PBEsol": 0.05, "rev-vdW-DF2": 0.03}, {"member": "6 atoms", "note": "Its own record lists doubts.", "r²SCAN+rVV10": 0.24, "PBEsol": 0.24, "rev-vdW-DF2": 0.2, "HSE06+D3(BJ)": 0.37}], "agreement": {"margin": 0.05, "all methods": {"on_each_member's_sign": {"agree": 2, "disagree": 0, "too_close_to_tell": 2}, "on_each_pair's_order": {"agree": 6, "disagree": 0}}, "PBEsol against r²SCAN+rVV10": {"on_each_member's_sign": {"agree": 3, "disagree": 0, "too_close_to_tell": 1}, "on_each_pair's_order": {"agree": 6, "disagree": 0}, "mean_difference": -0.025, "mean_absolute_difference_as_percent_of_the_mean_size": 11.2, "mean_absolute_difference_in_changes_between_members_as_percent_of_their_mean_size": 12.7}, "rev-vdW-DF2 against r²SCAN+rVV10": {"on_each_member's_sign": {"agree": 3, "disagree": 0, "too_close_to_tell": 1}, "on_each_pair's_order": {"agree": 6, "disagree": 0}, "mean_difference": -0.1, "mean_absolute_difference_as_percent_of_the_mean_size": 51.2, "mean_absolute_difference_in_changes_between_members_as_percent_of_their_mean_size": 58.4}, "HSE06+D3(BJ) against r²SCAN+rVV10": {"on_each_member's_sign": {"agree": 1, "disagree": 0, "too_close_to_tell": 1}, "on_each_pair's_order": {"agree": 1, "disagree": 0}, "mean_difference": 0.175, "mean_absolute_difference_as_percent_of_the_mean_size": 76.1, "mean_absolute_difference_in_changes_between_members_as_percent_of_their_mean_size": 19.6}}}]}